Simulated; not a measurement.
{"formula": "Hf3Ti2Sn3", "space_group": "P6_3/mcm", "property": "orbital make-up of the electronic states", "method": {"name": "r²SCAN, with Löwdin's projections of the states", "program": "our DFT code", "known_error": "In our tests on 61 crystals, our DFT code and VASP agreed within 0.05 eV on a centre and 1 point on a share nine times in ten, but another choice of orbitals often changes a share by 10 to 60% of itself, and typically moves a centre by 0.1 eV, or by 0.3 for an early metal's d and 0.7 for a metal's p."}, "notes": ["Our DFT code projects the states on free atoms' orbitals, made orthogonal by Löwdin's method, and our own script averages over energy, so counts and shares are approximate.", "A shell's centre is the mean energy of the middle 80% of its filled states, over all its element's atoms, and its marks are the means around their 10% and 90% points. Its count includes its share of the bonds, so a formally empty shell has one too.", "Energies are from the Fermi level, and states are counted down to −17 eV. A shell may have gaps between its marks, so its centre is a mean and needn't be a level. Weight in a distant band can pull a mark far out, and the centre too.", "Densities of states are of both spins, and are converged to about 5%, except beside narrow peaks and in dips. Those at the Fermi level are averaged over about 0.1 eV, so beside a steep edge they take in its tail.", "The rest of the states lies in shells that aren't named, such as most elements' outer s, or in no orbital, as between the atoms. Most metals' empty p shells aren't projected on, so their neighbours' counts and shares take in part of that weight.", "These states are calculated without spin–orbit coupling, which would split Hf 5d and Sn 5p."], "values": {"filled_shells": {"Hf 5d": {"electrons_per_atom": 3.1, "centre_eV": -2.0, "lower_mark_eV": -5.6, "upper_mark_eV": -0.5}, "Ti 3d": {"electrons_per_atom": 3.0, "centre_eV": -1.37, "lower_mark_eV": -4.2, "upper_mark_eV": -0.3}, "Sn 5s": {"electrons_per_atom": 1.3, "centre_eV": -8.26, "lower_mark_eV": -9.8, "upper_mark_eV": -4.8}, "Sn 5p": {"electrons_per_atom": 3.1, "centre_eV": -3.15, "lower_mark_eV": -5.9, "upper_mark_eV": -1.4}}, "states_at_the_fermi_level_per_eV_per_atom": 0.52, "mean_states_per_eV_per_atom_in_ranges_from_the_fermi_level": {"−1.5 to 0 eV": 0.71, "−0.3 to 0 eV": 0.52, "0 to 0.3 eV": 0.63, "0 to 1.5 eV": 0.73}, "shares_at_the_fermi_level_percent": {"Ti 3d": 49, "Hf 5d": 40, "Sn 5p": 5, "the rest": 6}, "states_at_the_fermi_level_per_eV_per_atom_of_its_element": {"Hf 5d": 0.55, "Ti 3d": 1.02, "Sn 5s": 0.004, "Sn 5p": 0.065}}, "structure": {"cell": {"a": 8.252, "c": 5.533}, "sites": [["Hf", "6g", 0.2398, 0, 0.25], ["Ti", "4d", "1/3", "2/3", 0], ["Sn", "6g", 0.5996, 0, 0.25]], "relaxed_in": "r²SCAN", "starting_structure": "a guess, made by putting other elements into another crystal's structure, and relaxing or resizing it with learned potentials"}, "ground_state": {"method": "r²SCAN", "program": "our DFT code", "energy_above_hull_meV_per_atom": 0, "magnetic_order": "none"}, "notes_on_the_results": {"notes": ["Within 1.5 eV of the Fermi level the density of states, per eV and atom and averaged over about 0.1 eV, is highest (1.49) at the lower end of that range. Within 1.5 eV of the Fermi level it is lowest (0.36) at +0.85 eV."]}, "run_times": {"this_property": ["Our DFT code, r²SCAN single point with density of states (16 atoms, 175 k-points, 972-point k-mesh for the density of states): 33 s on 16 vCPUs (Intel Xeon)."]}}